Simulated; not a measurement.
{"property": "local vibrational modes of a defect", "host": "zinc-blende GaAs", "formula": "GaAs", "defect": "B on a site of Ga paired with O on a site of As", "symbol": "B_Ga–O_As", "charge": "+1", "space_group_of_the_host": "F-43m", "series": ["Local modes of B on a site of Ga paired with another defect, in zinc-blende GaAs", "Local modes of B_Ga–O_As in zinc-blende GaAs, by charge", "Local modes of B_Ga–O_As(+1) across hosts"], "method": "Every value is calculated by DFT, and not measured, in the plane-wave PAW program VASP 6.6.1, and is in the meta-GGA r²SCAN unless it's under another method's name. The cell has 64 sites, on the lattice of r²SCAN in our DFT code, with a shifted 2×2×2 k-mesh, a cutoff of 500 eV and the PAW files As_GW, B_GW, Ga_d_GW and O_GW_new. Its charge has a uniform background, and its forces no correction for that. Each run began with a rough one in PBEsol, from neutral atoms, whose mismatch in charge can set off a BRMIX warning there. The form and spin that it starts from were the lowest at this charge in HSE06, in a search of many sites, shapes and spins in our DFT code, on an earlier build, in which this charge is stable for some Fermi levels. That leaves out states whose carrier spreads into the host's bands. Such a search misses a lower form in about 4% of cases. r²SCAN relaxed that start, and moved each light atom (O#2 and B#1) by ±0.02 Å along three axes. The other force constants began as the perfect supercell's in r²SCAN, with guessed springs for new bonds. Those that a local mode needs were then calculated, by further moves along it, until at least 95% of it lay along calculated moves. That analysis is by our own code. To compare methods, r²SCAN, the screened hybrid HSE06 and the GGAs PBEsol and RPBE were each set to relax the defect in a cell of 64 sites with one k-point, and to move it there along the highest of those modes, up to three (only the highest of a degenerate set), allowing for a small change in their shape. All keep that one lattice. Each method's own would change its values. There is no dispersion term, spin–orbit coupling, temperature or zero-point expansion of the lattice.", "lab_check": "For modes of heavier atoms, r²SCAN passed a check against 45 measured lines in semiconductors, with none in an oxide. It found no mode for one. Its harmonic values of the rest were 2.0% off on average and 9% at worst, and its changes between defects in one host were 8% off, with the right sign in 269 of the 270 that were over 3%. HSE06 was about 2% off, and PBEsol and RPBE 3 to 4% too low. Over both H and heavier atoms, 45 isotope shifts were 4.6% off. Most of the measured lines were read in abstracts, reviews and tables, and no mode in a gap of the host's bands was among them.", "known_error": "No larger cell was tried in this host. In silicon, a cell of this size with this k-mesh mostly gave wavenumbers up to 3% lower than one of 216 sites, and another structure for H beside Pt or Ag. Harder PAW files at 950 eV changed 115 defects' modes by 0.5% on average and 7% at most. Moving every atom changed three defects' by at most 0.2%. A mode near a band's edge can count as local in one cell and not in another, and one can be missed if it's weakly localised, above all in a gap, or if it lies mostly on a displaced neighbour. Under 1,000 cm⁻¹ HSE06's values, which come from its forces, are now and then rough. ", "definitions": "A local mode here lies outside the perfect crystal's phonon bands (over 1% above their top, or in a gap and 2.5% clear of them), and has at least 30% of its kinetic energy on the light atoms and their neighbours. The defect's other atoms may have modes of their own, which are given apart, and only where they were calculated and lie over 2% above the bands. The point group is that of the atoms within about 3 Å of the defect, to 0.05 Å. Modes that it makes degenerate are given as one, at their mean, since the cell's shape and its k-points can split them, and can lower the point group too. Wavenumbers are harmonic unless they're called anharmonic, and are for each element's commonest isotope. Whether a mode shows in infrared absorption or Raman scattering isn't calculated. A light atom's force constants and own wavenumbers are with every other atom held, along its three principal axes, and aren't lines of a spectrum. Its quartiles are those of the wavenumbers among which its kinetic energy along that axis is shared once all atoms move. Inside the host's bands these are rough, since they rest mostly on the perfect crystal's force constants, and are no sharp lines. A small v is a vacancy.", "notes": ["In the search r²SCAN preferred a somewhat different structure, so in r²SCAN this one may be metastable."], "structure_in_r²SCAN": {"shape": "One B lies 0.89 Å from a 4-fold site of Ga, with 1 O at 1.31 Å and 2 As at 2.15 Å. One O lies between the sites, with 1 B at 1.31 Å and 1 Ga at 1.98 Å. A 4-fold site of As is empty, 2.22 Å from the B and 1.15 Å from the O. Those two atoms are 1.31 Å apart.", "point_group": "Cs", "atoms_Å": {"B#1": "0.000 0.000 0.000", "O#2": "-0.712 0.778 -0.778", "Ga#3": "-0.230 2.136 -2.138", "As#4": "0.923 -1.774 -0.795", "As#5": "0.925 0.794 1.773"}, "largest_force_left_eV/Å": 0.005}, "electrons_in_r²SCAN": {"net_spin_μB": 0, "least_gap_within_one_spin_at_the_k_point_eV": 1.32, "energies_of_other_net_spins_above_it_unrelaxed_with_64_sites_and_one_k_point_eV": {"2 μB": 1.29}}, "top_of_the_host's_phonon_bands_in_r²SCAN": "285 cm⁻¹, from the force constants of a perfect cell of 216 sites. Those lack the long-range field of the longest longitudinal optical waves, which may lie higher, or in a gap. Without that field a gap among the optical bands can also close, and a mode in it then isn't listed.", "local_modes": [{"r²SCAN_wavenumber_cm⁻¹": 1291, "degeneracy": 1, "lies": "353% above the host's phonon bands", "motion": "It mainly stretches O#2–B#1.", "shares_of_its_kinetic_energy": {"B#1": 0.61, "O#2": 0.39}, "moves_for_a_longest_of_1": {"B#1": "0.56 -0.59 0.59", "O#2": "-0.36 0.40 -0.40"}, "changes_of_bonds_with_those_moves": {"B#1–O#2": 1.67, "O#2–Ga#3": -0.45, "B#1–As#5": -0.51, "B#1–As#4": -0.51}, "direction_of_B#1's_move": "1° from a ⟨111⟩ direction", "isotopes_in_r²SCAN": [{"change": "¹⁸O in place of ¹⁶O at O#2", "wavenumber_cm⁻¹": 1263, "shift_cm⁻¹": -28.4}, {"change": "¹⁰B in place of ¹¹B at B#1", "wavenumber_cm⁻¹": 1330, "shift_cm⁻¹": 38.5}], "by_method_with_64_sites_and_one_k_point_cm⁻¹": {"r²SCAN": 1301, "HSE06": 1320, "PBEsol": 1278, "RPBE": 1193}, "methods'_range_as_%_of_their_mean": 10.0}, {"r²SCAN_wavenumber_cm⁻¹": 520, "degeneracy": 1, "lies": "82% above the host's phonon bands", "shares_of_its_kinetic_energy": {"B#1": 0.89, "O#2": 0.06, "As#5": 0.02}, "moves_for_a_longest_of_1": {"B#1": "0.00 -0.71 -0.71", "O#2": "0.00 0.15 0.15", "As#4": "-0.01 0.04 0.04", "As#5": "0.01 0.04 0.04"}, "changes_of_bonds_with_those_moves": {"B#1–As#5": 0.9, "B#1–As#4": -0.9}, "direction_of_B#1's_move": "0° from a ⟨110⟩ direction", "isotopes_in_r²SCAN": [{"change": "¹⁸O in place of ¹⁶O at O#2", "wavenumber_cm⁻¹": 518, "shift_cm⁻¹": -1.6}, {"change": "¹⁰B in place of ¹¹B at B#1", "wavenumber_cm⁻¹": 543, "shift_cm⁻¹": 22.6}], "by_method_with_64_sites_and_one_k_point_cm⁻¹": {"r²SCAN": 526, "HSE06": 560, "PBEsol": 539, "RPBE": 526}, "methods'_range_as_%_of_their_mean": 6.4}, {"r²SCAN_wavenumber_cm⁻¹": 453, "degeneracy": 1, "lies": "59% above the host's phonon bands", "shares_of_its_kinetic_energy": {"O#2": 0.51, "B#1": 0.42, "Ga#3": 0.03}, "moves_for_a_longest_of_1": {"B#1": "1.00 0.07 -0.07", "O#2": "-0.38 -0.59 0.59", "Ga#3": "0.04 0.07 -0.07", "As#4": "-0.06 0.03 0.00", "As#5": "-0.06 0.00 -0.03"}, "changes_of_bonds_with_those_moves": {"O#2–Ga#3": 1.01, "B#1–As#5": -0.45, "B#1–As#4": -0.45}, "direction_of_O#2's_move": "10° from a ⟨111⟩ direction", "isotopes_in_r²SCAN": [{"change": "¹⁸O in place of ¹⁶O at O#2", "wavenumber_cm⁻¹": 440, "shift_cm⁻¹": -13.0}, {"change": "¹⁰B in place of ¹¹B at B#1", "wavenumber_cm⁻¹": 463, "shift_cm⁻¹": 9.6}], "by_method_with_64_sites_and_one_k_point_cm⁻¹": {"r²SCAN": 457, "HSE06": 469, "PBEsol": 443, "RPBE": 418}, "methods'_range_as_%_of_their_mean": 11.4}, {"r²SCAN_wavenumber_cm⁻¹": 370, "degeneracy": 1, "lies": "30% above the host's phonon bands", "shares_of_its_kinetic_energy": {"B#1": 0.53, "O#2": 0.29, "Ga#3": 0.05, "As#5": 0.05, "As#4": 0.05}, "moves_for_a_longest_of_1": {"B#1": "-0.36 -0.66 0.66", "O#2": "0.41 -0.32 0.32", "Ga#3": "-0.01 0.09 -0.09", "As#4": "-0.03 0.11 -0.03", "As#5": "-0.03 0.03 -0.11"}, "changes_of_bonds_with_those_moves": {"O#2–Ga#3": 0.46, "B#1–As#5": -0.24, "B#1–As#4": -0.24}, "direction_of_B#1's_move": "14° from a ⟨111⟩ direction", "isotopes_in_r²SCAN": [{"change": "¹⁸O in place of ¹⁶O at O#2", "wavenumber_cm⁻¹": 364, "shift_cm⁻¹": -6.4}, {"change": "¹⁰B in place of ¹¹B at B#1", "wavenumber_cm⁻¹": 379, "shift_cm⁻¹": 9.3}]}], "light_atoms_in_r²SCAN": [{"atom": "O#2", "neighbours_Å": {"B#1": 1.311, "Ga#3": 1.982}, "angle_between_them_°": 133, "principal_axes": [{"axis": "-0.49 0.62 -0.62", "force_constant_eV/Å²": 43.0, "own_wavenumber_cm⁻¹": 855, "quartiles_cm⁻¹": [370, 450, 1290]}, {"axis": "0.87 0.35 -0.35", "force_constant_eV/Å²": 6.18, "own_wavenumber_cm⁻¹": 324, "quartiles_cm⁻¹": [220, 280, 450]}, {"axis": "0.00 0.71 0.71", "force_constant_eV/Å²": 3.79, "own_wavenumber_cm⁻¹": 254, "quartiles_cm⁻¹": [190, 230, 280]}]}, {"atom": "B#1", "neighbours_Å": {"O#2": 1.311, "As#5": 2.152, "As#4": 2.152}, "principal_axes": [{"axis": "-0.56 0.58 -0.58", "force_constant_eV/Å²": 42.9, "own_wavenumber_cm⁻¹": 1029, "quartiles_cm⁻¹": [370, 1290, 1290]}, {"axis": "0.00 0.71 0.71", "force_constant_eV/Å²": 9.89, "own_wavenumber_cm⁻¹": 494, "quartiles_cm⁻¹": [520, 520, 520]}, {"axis": "0.83 0.40 -0.40", "force_constant_eV/Å²": 5.34, "own_wavenumber_cm⁻¹": 363, "quartiles_cm⁻¹": [280, 370, 450]}]}], "bonds_by_method_with_64_sites_and_one_k_point_Å": {"B#1–O#2": {"r²SCAN": 1.311, "HSE06": 1.308, "PBEsol": 1.319, "RPBE": 1.338}}, "host_crystal": {"primitive_cell_Å": ["2.8340 -2.8341 0.0000", "-2.8340 0.0000 -2.8340", "2.8340 2.8341 0.0000"], "supercell_matrices": {"64 sites": [[2, 4, 2], [2, 0, 2], [2, 0, -2]]}}, "run_times": ["r²SCAN relaxation, force constants and local modes, in VASP, in the small cell, on a 2×2×2 k-mesh (64 atoms): 10,312 s on 32 vCPUs (AMD EPYC).", "r²SCAN relaxation and displacements, in VASP, in the small cell (64 atoms): 1,865 s on 16 vCPUs (AMD EPYC).", "HSE06 relaxation and displacements, in VASP, in the small cell (64 atoms): 2,105 s on 32 vCPUs (AMD EPYC).", "PBEsol relaxation and displacements, in VASP, in the small cell (64 atoms): 662 s on 16 vCPUs (AMD EPYC).", "RPBE relaxation and displacements, in VASP, in the small cell (64 atoms): 676 s on 16 vCPUs (AMD EPYC).", "r²SCAN single point at another spin, in VASP, in the small cell (64 atoms): 136 s on 32 vCPUs (AMD EPYC)."]}